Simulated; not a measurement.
{"series": "Adsorption of Ru(EtCp)2 on bare oxides", "what_changes": "the oxide", "about": "These values are gathered from the members' own records, and the series may have further members that aren't given here. A pair of members is compared in the methods that have both. The methods disagree on it if two put it in opposite orders, each by more than any stated margin, and it's otherwise too close to tell if one is within that margin. Signs are counted likewise. A percentage is null where the mean size is within the margin. Agreement between methods doesn't show that they're right.", "quantities": [{"quantity": "adsorption energy, in eV", "methods_and_checks": ["Plane-wave PAW DFT, with one adsorbate in a periodic slab's cell. A learned potential proposed the poses, r²SCAN+rVV10 relaxed the best, and the other functionals took its lowest structure, which they relaxed again on metals and left as it was elsewhere, so another form may be lower in them. Each value is for the lowest structure found in which the adsorbate stays whole, counted from the clean slab and the free adsorbate, and is negative for binding. A member that reacted in every start, or in effect in its lowest structure, is missing. Reactions weren't searched for and no barrier was calculated, so a member with no remark on a lower product may be only metastable too. Members can also differ in their cell, as each one's coverage shows, and unlike surfaces in their slab's thickness and in how fully they're ended."], "members": [{"member": "bare MgO(100)", "note": "0.7 per nm²; no bond to the surface; its class is unchecked against measurements", "r²SCAN+rVV10": -0.84, "rev-vdW-DF2": -0.65, "RPBE-D3": -1.17, "HSE06-D3": -1.25, "ωB97M-V": -0.9}, {"member": "bare α-Al₂O₃(0001)", "note": "0.7 per nm²; Ru bonded to the surface's Al at 2.96 Å; its class is unchecked against measurements", "r²SCAN+rVV10": -1.76, "rev-vdW-DF2": -1.49, "RPBE-D3": -1.68, "HSE06-D3": -2.02, "ωB97M-V": -1.84}, {"member": "bare anatase TiO₂(101)", "note": "0.5 per nm²; H partly bonded to the surface's Ti at 2.40 Å; its class is unchecked against measurements; its own record has a doubt", "r²SCAN+rVV10": -0.99, "rev-vdW-DF2": -0.76, "RPBE-D3": -1.03, "HSE06-D3": -1.22}, {"member": "bare Cu₂O(111)", "note": "0.8 per nm²; C bonded to the surface's Cu at 2.11 Å; counted from a metastable form of the clean slab; its class is unchecked against measurements", "r²SCAN+rVV10": -1.66, "rev-vdW-DF2": -1.39, "RPBE-D3": -1.81, "HSE06-D3": -1.89, "ωB97M-V": -1.78}, {"member": "bare wurtzite ZnO(10-10)", "note": "0.5 per nm²; Ru bonded to the surface's Zn at 2.85 Å; its class is unchecked against measurements", "r²SCAN+rVV10": -1.47, "rev-vdW-DF2": -1.15, "RPBE-D3": -1.64, "HSE06-D3": -1.47, "ωB97M-V": -1.45}, {"member": "bare β-Ga₂O₃(010)", "note": "0.7 per nm²; C bonded to the surface's Ga at 2.21 Å; counted from a metastable form of the clean slab; its class is unchecked against measurements", "r²SCAN+rVV10": -1.67, "rev-vdW-DF2": -1.31, "RPBE-D3": -1.2, "HSE06-D3": -1.63, "ωB97M-V": -1.6}, {"member": "bare bixbyite Y₂O₃(111)", "note": "0.5 per nm²; C bonded to the surface's Y at 2.99 Å; its class is unchecked against measurements", "r²SCAN+rVV10": -1.41, "rev-vdW-DF2": -1.17, "RPBE-D3": -1.23, "HSE06-D3": -1.61, "ωB97M-V": -1.48}, {"member": "bare monoclinic ZrO₂(-111)", "note": "0.8 per nm²; C bonded to the surface's Zr at 2.80 Å; its class is unchecked against measurements", "r²SCAN+rVV10": -1.24, "rev-vdW-DF2": -0.97, "RPBE-D3": -1.05, "HSE06-D3": -1.46, "ωB97M-V": -1.34}, {"member": "bare α-MoO₃(010)", "note": "0.8 per nm²; no bond to the surface; on a denser k-mesh than usual; this state may have a partly filled band, so its energy may depend more than usual on the coverage; its class is unchecked against measurements; its own record has a doubt", "r²SCAN+rVV10": -1.11, "rev-vdW-DF2": -1.03, "RPBE-D3": -1.03}, {"member": "bare bixbyite In₂O₃(111)", "note": "0.6 per nm²; no bond to the surface; its class is unchecked against measurements", "r²SCAN+rVV10": -1.39, "rev-vdW-DF2": -1.08, "RPBE-D3": -1.07, "HSE06-D3": -1.45, "ωB97M-V": -1.41}, {"member": "bare rutile SnO₂(110)", "note": "0.8 per nm²; C bonded to the surface's Sn at 2.46 Å; its class is unchecked against measurements", "r²SCAN+rVV10": -1.75, "rev-vdW-DF2": -1.43, "RPBE-D3": -1.27, "HSE06-D3": -1.79, "ωB97M-V": -1.74}, {"member": "bare hexagonal La₂O₃(0001)", "note": "0.8 per nm²; H partly bonded to the surface's La at 2.90 Å; its class is unchecked against measurements", "r²SCAN+rVV10": -0.96, "rev-vdW-DF2": -0.74, "RPBE-D3": -0.96, "HSE06-D3": -1.36, "ωB97M-V": -1.05}, {"member": "bare monoclinic HfO₂(-111)", "note": "0.8 per nm²; C bonded to the surface's Hf at 2.91 Å; its class is unchecked against measurements", "r²SCAN+rVV10": -1.26, "rev-vdW-DF2": -0.95, "RPBE-D3": -1.0, "HSE06-D3": -1.42, "ωB97M-V": -1.35}, {"member": "bare monoclinic WO₃(001)", "note": "0.9 per nm²; no bond to the surface; on a denser k-mesh than usual; this state may have a partly filled band, so its energy may depend more than usual on the coverage; its class is unchecked against measurements; its own record has a doubt", "r²SCAN+rVV10": -1.35, "rev-vdW-DF2": -1.17, "RPBE-D3": -1.38}], "agreement": {"margin": 0.05, "all methods": {"on_each_member's_sign": {"agree": 14, "disagree": 0}, "on_each_pair's_order": {"agree": 53, "disagree": 17, "too_close_to_tell": 21}}, "rev-vdW-DF2 against r²SCAN+rVV10": {"on_each_member's_sign": {"agree": 14, "disagree": 0}, "on_each_pair's_order": {"agree": 78, "disagree": 2, "too_close_to_tell": 11}, "mean_difference": 0.255, "mean_absolute_difference_as_percent_of_the_mean_size": 18.9, "mean_absolute_difference_in_changes_between_members_as_percent_of_their_mean_size": 23.2}, "RPBE-D3 against r²SCAN+rVV10": {"on_each_member's_sign": {"agree": 14, "disagree": 0}, "on_each_pair's_order": {"agree": 59, "disagree": 13, "too_close_to_tell": 19}, "mean_difference": 0.0957, "mean_absolute_difference_as_percent_of_the_mean_size": 14.7, "mean_absolute_difference_in_changes_between_members_as_percent_of_their_mean_size": 79.2}, "HSE06-D3 against r²SCAN+rVV10": {"on_each_member's_sign": {"agree": 12, "disagree": 0}, "on_each_pair's_order": {"agree": 52, "disagree": 2, "too_close_to_tell": 12}, "mean_difference": -0.181, "mean_absolute_difference_as_percent_of_the_mean_size": 13.7, "mean_absolute_difference_in_changes_between_members_as_percent_of_their_mean_size": 45.1}, "ωB97M-V against r²SCAN+rVV10": {"on_each_member's_sign": {"agree": 11, "disagree": 0}, "on_each_pair's_order": {"agree": 48, "disagree": 0, "too_close_to_tell": 7}, "mean_difference": -0.0482, "mean_absolute_difference_as_percent_of_the_mean_size": 4.7, "mean_absolute_difference_in_changes_between_members_as_percent_of_their_mean_size": 19.0}}}]}